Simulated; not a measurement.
{"formula": "Y2Mg3Au9", "space_group": "C222", "property": "orbital make-up of the electronic states", "method": {"name": "r²SCAN, with Löwdin's projections of the states", "program": "our DFT code", "known_error": "In our tests on 61 crystals, our DFT code and VASP agreed within 0.05 eV on a centre and 1 point on a share nine times in ten, but another choice of orbitals often changes a share by 10 to 60% of itself, and typically moves a centre by 0.1 eV, or by 0.3 for an early metal's d and 0.7 for a metal's p."}, "notes": ["Our DFT code projects the states on free atoms' orbitals, made orthogonal by Löwdin's method, and our own script averages over energy, so counts and shares are approximate.", "A shell's centre is the mean energy of the middle 80% of its filled states, over all its element's atoms, and its marks are the means around their 10% and 90% points. Its count includes its share of the bonds, so a formally empty shell has one too.", "Energies are from the Fermi level, and states are counted down to −12 eV, or −17 for Y 4d. A shell may have gaps between its marks, so its centre is a mean and needn't be a level. Weight in a distant band can pull a mark far out, and the centre too.", "Densities of states are of both spins, and are converged to about 5%, except beside narrow peaks and in dips. Those at the Fermi level are averaged over about 0.1 eV, so beside a steep edge they take in its tail.", "The d shell of Y is wide enough to take in part of the neighbours' states, so its weight in the filled states and at the Fermi level can be too high.", "These states are calculated without spin–orbit coupling, which would split Au 5d."], "caution": "Some of these results are doubtful; see the notes after them.", "values": {"filled_shells": {"Y 4d": {"electrons_per_atom": 2.2, "centre_eV": -2.99, "lower_mark_eV": -6.4, "upper_mark_eV": -0.3}, "Au 5d": {"electrons_per_atom": 9.7, "centre_eV": -4.88, "lower_mark_eV": -6.3, "upper_mark_eV": -3.2}}, "states_at_the_fermi_level_per_eV_per_atom": 0.39, "mean_states_per_eV_per_atom_in_ranges_from_the_fermi_level": {"−1.5 to 0 eV": 0.32, "−0.3 to 0 eV": 0.32, "0 to 0.3 eV": 0.43, "0 to 1.5 eV": 0.35}, "shares_at_the_fermi_level_percent": {"Y 4d": 35, "Au 5d": 9, "the rest": 56}, "states_at_the_fermi_level_per_eV_per_atom_of_its_element": {"Y 4d": 0.95, "Au 5d": 0.054}}, "structure": {"cell": {"a": 5.432, "b": 9.922, "c": 9.939}, "sites": [["Y", "4k", 0.25, 0.25, 0.7448], ["Mg", "2a", 0, 0, 0], ["Mg", "2b", 0, 0.5, 0], ["Mg", "2c", 0.5, 0, 0.5], ["Au", "2d", 0, 0, 0.5], ["Au", "4k", 0.25, 0.25, 0.0448], ["Au", "4k", 0.25, 0.25, 0.4437], ["Au", "8l", 0.2486, 0.4499, 0.244]], "relaxed_in": "r²SCAN", "starting_structure": "a guess, made by putting other elements into a known structure and scaling its cell"}, "ground_state": {"method": "r²SCAN", "program": "our DFT code", "energy_above_hull_meV_per_atom": 20, "magnetic_order": "none"}, "notes_on_the_results": {"notes": ["Within 1.5 eV of the Fermi level the density of states, per eV and atom and averaged over about 0.1 eV, is highest (0.45) at +0.10 eV. Within 1.5 eV of the Fermi level it is lowest (0.27) at +1.25 eV.", "The rest of the states lies in shells that aren't named, such as most elements' outer s, or in no orbital, as between the atoms. At the Fermi level it is so large that the named shells are a poor description. Most metals' empty p shells aren't projected on, so their neighbours' counts and shares take in part of that weight."]}, "run_times": {"this_property": ["Our DFT code, r²SCAN single point with density of states (14 atoms, 256 k-points, 1,372-point k-mesh for the density of states): 2.0 min on 16 vCPUs (Intel Xeon)."]}}